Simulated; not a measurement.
{"formula": "Ba4GaNbO8", "space_group": "P2_1/c", "property": "orbital make-up of the electronic states", "method": {"name": "r²SCAN, with Löwdin's projections of the states", "program": "our DFT code", "known_error": "In our tests on 61 crystals, our DFT code and VASP agreed within 0.05 eV on a centre and 1 point on a share nine times in ten, but another choice of orbitals often changes a share by 10 to 60% of itself, and typically moves a centre by 0.1 eV, or by 0.3 for an early metal's d and 0.7 for a metal's p."}, "notes": ["Our DFT code projects the states on free atoms' orbitals, made orthogonal by Löwdin's method, and our own script averages over energy, so counts and shares are approximate.", "A shell's centre is the mean energy of the middle 80% of its filled states, over all its element's atoms, and its marks are the means around their 10% and 90% points. Its count includes its share of the bonds, so a formally empty shell has one too.", "What a shell has below the lowest energy that is counted, as in the 2s bands of N, O and F, is left out, so its count can be short.", "Energies are from the valence-band top, and states are counted down to −12 eV, or −17 for Ba 5p and Ga 4s. A shell may have gaps between its marks, so its centre is a mean and needn't be a level. Weight in a distant band can pull a mark far out, and the centre too.", "The shares of the highest filled and the lowest empty state are means over any states that are degenerate with them. Those within 0.3 eV can differ, since a flatter band nearby can outweigh that state.", "The rest of the states lies in shells that aren't named, such as most elements' outer s, or in no orbital, as between the atoms. Most metals' empty p shells aren't projected on, so their neighbours' counts and shares take in part of that weight.", "The empty d shell of Ba is projected on for the shares, and not for the counts.", "The d shell of Ba is wide enough to take in part of the neighbours' states, so its weight in the filled states can be too high.", "These states are calculated without spin–orbit coupling, which would split Ba 5p.", "The remaining notes are on the crystal's structure and ground state.", "In a wide-gap oxide of Ti, V, Nb, Ta, Mo or W, the gap in r²SCAN is typically 0 to 15% below the measured edge of absorption, by our tests."], "structure": {"cell": {"a": 7.526, "b": 6.031, "c": 20.921, "beta": 98.12}, "sites": [["Ba", "4e", 0.0137, 0.2445, 0.3623], ["Ba", "4e", 0.2032, 0.2264, 0.0474], ["Ba", "4e", 0.3518, 0.7243, 0.288], ["Ba", "4e", 0.4662, 0.7385, 0.0972], ["Ga", "4e", 0.2351, 0.7204, 0.9403], ["Nb", "4e", 0.1559, 0.2379, 0.2117], ["O", "4e", 0.0002, 0.5023, 0.2486], ["O", "4e", 0.0502, 0.7303, 0.3688], ["O", "4e", 0.1547, 0.6964, 0.5168], ["O", "4e", 0.2627, 0.0827, 0.4452], ["O", "4e", 0.2763, 0.0304, 0.6699], ["O", "4e", 0.2843, 0.0078, 0.1766], ["O", "4e", 0.3118, 0.2421, 0.7918], ["O", "4e", 0.4375, 0.6522, 0.4174]], "relaxed_in": "r²SCAN", "starting_structure": "a guess, made by putting other elements into another crystal's structure, and relaxing or resizing it with learned potentials"}, "values": {"filled_shells": {"Ba 5p": {"electrons_per_atom": 5.9, "centre_eV": -10.45, "lower_mark_eV": -11.0, "upper_mark_eV": -9.3}, "Ga 4s": {"electrons_per_atom": 0.5, "centre_eV": -4.68, "lower_mark_eV": -10.7, "upper_mark_eV": -3.2}, "Ga 4p": {"electrons_per_atom": 0.9, "centre_eV": -2.25, "lower_mark_eV": -5.4, "upper_mark_eV": -1.3}, "Nb 4d": {"electrons_per_atom": 2.6, "centre_eV": -3.09, "lower_mark_eV": -4.4, "upper_mark_eV": -2.3}, "O 2p": {"electrons_per_atom": 5.2, "centre_eV": -1.39, "lower_mark_eV": -3.5, "upper_mark_eV": -0.2}}, "shares_within_0.3_eV_of_the_valence_band_top_percent": {"O 2p": 92, "Ba 5d": 3, "the rest": 4}, "shares_within_0.3_eV_of_the_conduction_band_bottom_percent": {"Nb 4d": 67, "O 2p": 19, "Ba 5d": 10, "the rest": 4}, "shares_of_the_highest_filled_state_percent": {"O 2p": 93, "Ba 5d": 2, "the rest": 5}, "shares_of_the_lowest_empty_state_percent": {"Nb 4d": 68, "O 2p": 16, "Ba 5d": 11, "the rest": 5}}, "ground_state": {"method": "r²SCAN", "program": "our DFT code", "energy_above_hull_meV_per_atom": 0, "magnetic_order": "none"}, "notes_on_the_results": {"notes": ["The highest energy at which Ba 5p holds most of the states is −9.74 eV, and the next band begins 4.95 eV above that."]}, "run_times": {"this_property": ["Our DFT code, r²SCAN single point with density of states, 2 runs (56 atoms, 48 k-points, 216-point k-mesh for the density of states): 5.5 to 5.9 min each on 16 vCPUs (AMD EPYC).", "Of these, the runs added for the analysis of the shells (methods run: r²SCAN) used 87 vCPU-minutes.", "Of these, the runs added for the analysis of the band edges (methods run: r²SCAN) used 94 vCPU-minutes.", "A calculation may also rest on runs that weren't added for it."]}}